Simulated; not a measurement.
{"formula": "RaBiO3", "space_group": "C2/m", "property": "band gap", "method": {"name": "HSE06, without phonons or spin–orbit coupling, but for the values that name the coupling", "program": "dft", "known_error": "In our tests on 27 semiconductors to which it gave under 1 eV, HSE06 missed the measured gap by 0.2 eV on average."}, "notes": ["HSE06's band edges were sought on its k-mesh, at points where the ground state's bands lie at or near their edges, and where its own levels pointed to a narrower gap. So a place that symmetry doesn't fix is usually taken from those bands, and is only rough.", "The change that spin–orbit coupling makes to the gap is from HSE06 made self-consistent with it.", "In our tests on 16 gaps under 4 eV, HSE06 with the coupling was 0.2 eV narrower than measured on average, and it can be 1 eV narrower in an ionic crystal.", "Coordinates of k are in the reciprocal axes of the conventional cell.", "The remaining notes are on the crystal's structure and ground state.", "Nearly all the compounds of Ra from which the hull is built are copies of like elements' compounds, so a missing competing phase is likelier than usual."], "structure": {"cell": {"a": 10.784, "b": 6.224, "c": 6.249, "beta": 125.35}, "sites": [["Ra", "4i", 0.2497, 0, 0.7484], ["Bi", "2a", 0, 0, 0], ["Bi", "2d", 0, 0.5, 0.5], ["O", "4i", 0.2593, 0, 0.2203], ["O", "8j", 0.0203, 0.2585, 0.2801]], "relaxed_in": "r²SCAN", "starting_structure": "a guess, made by putting other elements into another crystal's structure, with its cell estimated from like compounds, by learned potentials and a fit to DFT's volumes"}, "values": {"band_gap_eV": 0.46, "gap_type": "indirect", "valence_top_at": "near k = (0.02, 0.5, −0.5)", "conduction_bottom_at": "zone-boundary point k = (0, 0, 0.5)", "least_direct_gap_eV": 1.71, "least_direct_gap_at": "near k = (0.15, 0.19, −0.55)", "band_gap_with_spin_orbit_eV": 0.37, "least_direct_gap_with_spin_orbit_eV": 1.64}, "ground_state": {"method": "r²SCAN", "program": "dft", "energy_above_hull_meV_per_atom": 0, "band_gap_eV": 0.1, "band_gap_with_spin_orbit_eV": 0.0, "magnetic_order": "none"}, "run_times": {"this_property": ["HSE06 single point with band energies, 2 runs (10 atoms): 15 s (3×3×3 k-mesh, bands at 3 k-points) and 38 s (108 k-points, bands at 9 k-points) on 16 vCPUs.", "HSE06+SOC single point with band energies (10 atoms, 3×3×3 k-mesh, bands at 3 k-points): 8.2 min on 32 vCPUs (Intel Xeon).", "Together these used 4.6 vCPU-hours."]}}